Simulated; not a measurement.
{"property": "segregation of a dopant, solute or vacancy to a planar fault", "host": "Ir", "host_structure": "fcc", "fault": "intrinsic stacking fault on (1 1 1)", "guest": "a vacancy of Ir", "series": ["Guests on sites of Ir at the intrinsic stacking fault on (1 1 1) in fcc Ir"], "definition": "A segregation energy is that of the cell with the guest at a site, less that with it at the reference, 12.2 Å from the fault's middle. A negative one means that the fault binds the guest.", "method": "r²SCAN, with plane waves and PAW, in a fixed periodic cell of 132 sites, in which the faults lie 24 Å apart and the guest 9.4 Å from its images. The learned potential PET-MAD, which knows no charge, relaxed 15 starts, with the guest or its neighbours pushed off each site. r²SCAN relaxed every atom, from each ideal site, keeping each start's symmetry. The plane waves faded out smoothly about a cutoff of 570 eV, with Gaussian smearing of 0.2 eV, and energies are taken to zero width. It was relaxed on 4×4×1 k-points, and its energy is on 7×7×2. The DFT code's search for lower electronic states ran on each final structure, on the coarser mesh, and included magnetic ones. PBEsol and RPBE repeated the main sites as single points on r²SCAN's structures, at 330 and 330 eV. The structures were scaled by 0.996 for PBEsol and 1.011 for RPBE, which brings the pure host to that functional's own volume. There is no spin–orbit coupling, and no vibration or temperature. Neighbours are listed out to 3.32 Å, or to 1.22 times the nearest one's distance if that is more.", "known_errors": "These segregation energies haven't been checked against measurements. Wider or longer cells, or denser k-meshes, moved the energies of ten substitutional solutes in nonmagnetic elemental metals by 0.005 eV (5%) on average, and at most by 0.02. Larger cells weren't tried in compounds. A search with three times the starts and no symmetry changed one of 13 cases drawn at random, none of them an interstitial, by over 0.01 eV. That was Ni in TiN, by 0.06, which can leave its site in several directions. A metal's expansion is an estimate, corrected by the finer mesh's stress and a guessed stiffness, and can differ by 0.05 Å from its relaxed structure's.", "segregation_energy_on_the_site_nearest_the_fault's_middle_eV": {"r2SCAN": -0.438, "PBEsol": -0.414, "RPBE": -0.382}, "agreement": "The methods agree on the sign. They span 0.056, or 14% of their mean size.", "sites": [{"height_ang": -1.12, "segregation_energy_eV": {"r2SCAN": -0.438, "PBEsol": -0.414, "RPBE": -0.382}, "r2SCAN": {"without_the_guest": {"stacking": "hexagonal", "neighbours_ang": "9 Ir at 2.718, 3 Ir at 2.741", "bader_charge_e": -0.02}, "neighbours_ang": "3 Ir at 2.668, 6 Ir at 2.678, 3 Ir at 2.686", "segregation_on_the_coarser_mesh_eV": -0.516}}, {"height_ang": -3.34, "segregation_energy_eV": {"r2SCAN": -0.179, "PBEsol": -0.141, "RPBE": -0.14}, "r2SCAN": {"without_the_guest": {"stacking": "cubic", "neighbours_ang": "6 Ir at 2.715, 6 Ir at 2.719", "bader_charge_e": 0.02}, "neighbours_ang": "9 Ir at 2.661, 3 Ir at 2.680", "segregation_on_the_coarser_mesh_eV": -0.213}}, {"height_ang": -5.55, "segregation_energy_eV": {"r2SCAN": 0.027}, "r2SCAN": {"without_the_guest": {"stacking": "cubic", "neighbours_ang": "3 Ir at 2.713, 9 Ir at 2.720", "bader_charge_e": 0.0}, "neighbours_ang": "9 Ir at 2.672, 3 Ir at 2.685", "segregation_on_the_coarser_mesh_eV": 0.02}}, {"height_ang": -10.0, "segregation_energy_eV": {"r2SCAN": -0.009}, "r2SCAN": {"without_the_guest": {"stacking": "cubic", "neighbours_ang": "12 Ir at 2.719", "bader_charge_e": 0.0}, "neighbours_ang": "6 Ir at 2.669, 6 Ir at 2.681", "segregation_on_the_coarser_mesh_eV": -0.028}}, {"height_ang": -12.22, "role": "the reference", "stands_at_eV": 0.0, "r2SCAN": {"without_the_guest": {"stacking": "cubic", "neighbours_ang": "12 Ir at 2.719", "bader_charge_e": 0.0}, "neighbours_ang": "6 Ir at 2.670, 6 Ir at 2.681"}}], "relaxation_volume_at_the_reference_from_the_cell's_pressure_r2SCAN_ang3": -5.4, "clean_fault_r2SCAN": {"energy_mJ_per_m2": 437, "expansion_along_the_normal_ang": 0.01, "volume_for_each_site_ang3": 14.22}, "perfect_crystal_r2SCAN": {"space_group": "Fm-3m (225)", "unstrained_cell_to_which_the_indices_refer": {"a_ang": 3.845, "b_ang": 3.845, "c_ang": 3.845, "alpha": 90.0, "beta": 90.0, "gamma": 90.0}, "bulk_modulus_at_fixed_shape_and_sites_GPa": 377}, "structures_r2SCAN": {"about": "The atoms are those nearest the guest, in Å from it, with z along the fault's normal.", "cell_ang": [[8.157, -4.709, 0.0], [0.0, 9.419, 0.0], [0.0, 0.0, 24.431]], "at_a_height_of_-1.12_ang": ["Ir 1.337 0.772 -2.176", "Ir 0.000 -1.544 -2.176", "Ir -1.337 0.772 -2.176", "Ir 1.337 2.320 0.003", "Ir 2.678 -0.002 0.003", "Ir -1.341 -2.318 0.003", "Ir 1.341 -2.318 0.003", "Ir -2.678 -0.002 0.003", "Ir -1.337 2.320 0.003", "Ir 1.338 0.773 2.196", "Ir 0.000 -1.546 2.196", "Ir -1.338 0.773 2.196", "Ir -2.696 -1.557 -2.192", "Ir 2.696 -1.557 -2.192", "Ir 0.000 3.113 -2.192", "Ir -2.706 -1.562 2.220", "Ir 2.706 -1.562 2.220", "Ir 0.000 3.125 2.220", "Ir 0.000 0.000 4.415", "Ir -1.358 -0.784 -4.419", "Ir 0.000 1.568 -4.419", "Ir 1.358 -0.784 -4.419", "Ir 2.721 3.132 -2.196", "Ir 4.073 0.790 -2.196", "Ir -1.352 -3.922 -2.196", "Ir 1.352 -3.922 -2.196", "Ir -4.073 0.790 -2.196", "Ir -2.721 3.132 -2.196", "Ir -4.072 -2.351 0.004", "Ir 0.000 4.702 0.004"], "at_the_reference": ["Ir 1.335 2.312 0.000", "Ir 2.670 0.000 0.000", "Ir -1.335 -2.312 0.000", "Ir 1.335 -2.312 0.000", "Ir -2.670 0.000 0.000", "Ir -1.335 2.312 0.000", "Ir 1.339 0.773 -2.190", "Ir -1.339 -0.773 2.190", "Ir 1.339 -0.773 2.190", "Ir 0.000 -1.546 -2.190", "Ir 0.000 1.546 2.190", "Ir -1.339 0.773 -2.190", "Ir 2.704 1.561 2.198", "Ir -2.704 -1.561 -2.198", "Ir 0.000 -3.122 2.198", "Ir 2.704 -1.561 -2.198", "Ir -2.704 1.561 2.198", "Ir 0.000 3.122 -2.198", "Ir 1.357 0.783 4.432", "Ir -1.357 -0.783 -4.432", "Ir 0.000 -1.567 4.432", "Ir 1.357 -0.783 -4.432", "Ir -1.357 0.783 4.432", "Ir 0.000 1.567 -4.432", "Ir -4.077 -0.791 2.212", "Ir 2.724 3.135 -2.212", "Ir -2.724 -3.135 2.212", "Ir 4.077 0.791 -2.212", "Ir -1.353 -3.926 -2.212", "Ir 2.724 -3.135 2.212"]}, "run_times": ["r²SCAN relaxation of the perfect crystal, in the DFT code (1 atoms): 14 s on 8 vCPUs (AMD EPYC).", "r²SCAN relaxation of a fault, with single points of it and of the perfect crystal, in the DFT code, in which at least one calculation stopped for want of memory (11 atoms): 489 s on 16 vCPUs (AMD EPYC).", "a search of a guest's sites and forms on the learned potential PET-MAD (132 atoms): 53 s on 16 vCPUs (AMD EPYC).", "r²SCAN runs of the wide cell without a guest, in the DFT code, 2 runs (132 atoms): 131 to 470 s each on 16 vCPUs (AMD EPYC).", "r²SCAN relaxation and single point of a guest at one site, in the DFT code, 5 runs (131 atoms): 1,758 to 3,836 s each on 16 vCPUs (AMD EPYC, Intel Xeon).", "PBEsol search for the perfect crystal's volume, in the DFT code (1 atoms): 5 s on 8 vCPUs (AMD EPYC).", "PBEsol single points on r²SCAN's structures, in the DFT code, 3 runs (131 atoms): 400 to 853 s each on 16 vCPUs (AMD EPYC, Intel Xeon).", "RPBE search for the perfect crystal's volume, in the DFT code (1 atoms): 4 s on 8 vCPUs (AMD EPYC).", "RPBE single points on r²SCAN's structures, in the DFT code, 3 runs (131 atoms): 330 to 732 s each on 16 vCPUs (AMD EPYC, Intel Xeon)."]}